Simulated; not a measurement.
{"material": "I4₁md TaAs(103) on C2/m Sb₂AsS₂(20-1)", "family": "metals on semiconductors and insulators", "design": {"substrate": "Sb2AsS2", "film": "TaAs", "fit": 1}, "method": "One abrupt interface between two stoichiometric slabs in vacuum, at 0 K, with the film strained to the substrate. Indices are on the axes of each space group's standard setting. Each crystal was relaxed beforehand in r²SCAN+rVV10 in VASP. The learned potential PET-MAD ranked its faces and endings, and with D3 chose the arrangement, and but for magnetic metals and some other magnets set the film's thinning and inner displacements and each slab's far face, which DFT holds as they are. r²SCAN+rVV10 in our DFT code (PAW, 480 eV, dipole correction) relaxed up to 6 Å on each side of the interface, and the same atoms of each slab alone, for up to three pairs of endings. The values are those of the pair with the highest work of separation less the cost of its two cuts, which is the potential's less what the bare slabs gain in DFT. Band edges are those of the unstrained bulk crystals in HSE06, plus any spin–orbit shift from r²SCAN in VASP, lined up by the atoms' potentials in each slab's middle, and followed to the interface along any field there.", "check_against_measurements": {"summary": "The barriers were compared with published measurements on 249 pairs, whatever face was measured and with a pair's two barriers related by its measured gap, and were 0.45 eV off for electrons and 0.53 for holes (root mean square), with the largest misses on wide gaps. Their differences between two substrates under one metal beat predicting none, though for electrons only narrowly without the gaps of over 5 eV, but those between two metals on one substrate didn't: they were 0.44 eV off against 0.38, though 70% of those measured at 0.2 eV or more had the right sign. The works were compared with those of 62 pairs, mostly from liquid drops on ceramics or glass and then raised by 28% (the median by which the solid metals' calculated surface energies exceed their liquids' measured surface tensions), and were 0.76 J/m² too high on average, most of all on nitrides, SiC and diamond, and their differences were worse than predicting none (1.04 against 0.54 J/m²). The dipole is unchecked. Where two metals' barriers were calculated to differ by 0.65 eV or more, the measured difference was typically a third of that, so a ranking of metals is the calculation's, and may not hold in real contacts. The 25 electron barriers that were calculated at 0.6 eV or less, with 1.5 eV or more for holes, were 0.5 eV too low on average. About a fifth of the library was added after this comparison: most of its magnets, ordered alloys and semimetals, every crystal of over 24 atoms, and those with Pr, Nd or a noble gas. Eleven electron barriers with those metals, seven of them Cr's, were then 0.77 eV off, or 0.43 without Cr on BN, which was 2.2 eV too low. Three more were stopped unfinished.", "properties": {"electron barrier": {"bar": "missed, with an error in a change of substrate of 0.63 eV, against a bar of 0.40 and 1.31 for predicting no change", "least_change_taken_as_resolved": "0.65 eV"}, "hole barrier": {"bar": "missed, with an error in a change of substrate of 0.80 eV, against a bar of 0.40 and 1.71 for predicting no change", "least_change_taken_as_resolved": "0.8 eV"}}, "failed": {"a barrier's change between two metals on one substrate": "an error of 0.44 eV, against a bar of 0.40 and 0.38 for predicting no change", "work of separation": "an error in a change of 1.04 J/m², against a bar of 0.45 and 0.54 for predicting no change"}}, "known_limit": "Against measurements of liquid metals on crystals with a gap, this method's works of separation did worse than predicting no change. They are those of ideal, clean faces, and can be many times the measured ones, above all on diamond, SiC and nitrides. Our DFT code often warns that a k-mesh, which is shifted off Γ, lacks the crystal's symmetry. For 107 bulk crystals with that warning, the HSE06 gaps were within 0.1 eV of VASP's. Its effect on the slabs is untested.", "warnings": ["Nothing tests how far the two crystals would react in time, or whether this interface could be grown. Other faces, endings or oxygen contents can give very different values."], "caution": "Some of these results are doubtful; see the notes after them.", "substrate": {"formula": "Sb2AsS2", "space_group": "C2/m", "lattice_lengths_A": [10.871, 3.943, 12.561], "face": "(20-1)", "cells_in_the_ending": 1, "outer_planes_before_relaxing": "Sb₂AsS, S at 0.5 Å, SbAsS₂ at 2.6 Å, Sb at 2.9 Å", "on_the_relaxed_bare_face": "each element's outermost atom lies at a depth of 0.0 Å for Sb, 0.2 Å for S and 0.2 Å for As", "hse06_gap_eV": 0.61, "r2scan_rvv10_gap_without_spin_orbit_coupling_eV": 0.35, "spin_orbit_coupling_included": true, "bare_ionisation_energy_eV": 4.52, "bare_electron_affinity_eV": 3.92}, "film": {"formula": "TaAs", "space_group": "I4_1md", "lattice_lengths_A": [3.437, 3.437, 11.67], "face": "(103)", "cells_in_the_ending": 1, "outer_planes_before_relaxing": "As, TaAs at 0.6 Å, Ta at 1.3 Å, As at 2.6 Å", "on_the_relaxed_bare_face": "each element's outermost atom lies at a depth of 0.0 Å for As and 0.9 Å for Ta", "note": "The lattice lengths are the unstrained crystal's, and the bare levels the strained film's.", "bare_work_function_eV": 4.88}, "fit": "5 cells of TaAs(103) on 3 of Sb₂AsS₂(20-1), with [35-1] along [112], in 135.3 Å² and 250 atoms; the film is strained by +4.4% and −3.2% in the plane and −0.4% along its normal", "values": {"electron_barrier_eV": 0.52, "hole_barrier_eV": 0.09, "work_of_separation_J_per_m2": 0.48, "shortest_distance_across_A": 2.98, "interface_dipole_eV": 0.45}, "standard_errors": {"electron_barrier_eV": 0.2, "hole_barrier_eV": 0.2, "interface_dipole_eV": 0.2}, "definitions": {"electron_barrier_eV": "The substrate's conduction edge less the Fermi level.", "hole_barrier_eV": "The Fermi level less the substrate's valence edge.", "work_of_separation_J_per_m2": "The energy to part the interface into two relaxed slabs, with the film still strained.", "shortest_distance_across_A": "The shortest distance between an atom of the substrate and one of the film.", "interface_dipole_eV": "How far joining raises the film's levels against the substrate's, from where a common vacuum level puts them.", "standard_errors": "Rough allowances for tied endings, a field in a slab, charge in r²SCAN's bands or a semimetal's gap on the k-mesh. They aren't statistical, and leave out the method's own error."}, "search": ["the learned potential PET-MAD, with D3's dispersion, relaxed 32 placings, and has a work of separation of 0.61 J/m² for this one", "Sb₂AsS₂ ends, before relaxing and in one cell of its face, in Sb₂AsS, S at 0.5 Å, SbAsS₂ at 2.6 Å, Sb at 2.9 Å", "TaAs ends, before relaxing and in one cell of its face, in As, TaAs at 0.6 Å, Ta at 1.3 Å, As at 2.6 Å"], "other_endings": [], "bonding": "shortest distance across 2.98 Å (As–Sb, the film's atom first); contacts within 1.17 times their covalent radii and 0.7 Å of both atoms' shortest: As–Sb 0.7 per nm² at 2.98 Å, Ta–Sb 0.7 per nm² at 3.07 Å, Ta–As 0.7 per nm² at 3.11 Å", "structure": {"cell_A": [[1.972, 11.437, 0.0], [-11.83, 0.0, 0.0], [0.0, 0.0, 51.84]], "symbols": "Sb S As Sb S S Sb As S Sb Sb S As Sb S S Sb As S Sb Sb S As Sb S S Sb As S Sb Sb S As Sb S S Sb As S Sb Sb S As Sb S S Sb As S Sb Sb S As Sb S S Sb As S Sb Sb S As Sb S S Sb As S Sb Sb S As Sb S S Sb As S Sb Sb S As Sb S S Sb As S Sb Sb S As Sb S S Sb As S Sb Sb S As Sb S S Sb As S Sb Sb S As Sb S S Sb As S Sb Sb S As Sb S S Sb As S Sb Sb S As Sb S S Sb As S Sb Sb S As Sb S S Sb As S Sb Ta Ta As As Ta Ta As As Ta Ta As As Ta Ta As As Ta Ta As As Ta Ta As As Ta Ta As As Ta Ta As As Ta Ta As As Ta Ta As As Ta Ta As As Ta Ta As As Ta Ta As As Ta Ta As As Ta Ta As As Ta Ta As As Ta Ta As As Ta Ta As As Ta Ta As As Ta Ta As As Ta Ta As As Ta Ta As As Ta Ta As As Ta Ta As As Ta Ta As As", "substrate_atoms": 150, "positions_from_the_learned_potential_A": [[-5.92, 3.24, 6.73], [-7.89, 0.34, 6.91], [-7.89, 5.05, 6.93], [-7.89, 9.79, 6.92], [-5.92, 7.94, 7.17], [-5.91, 2.51, 9.08], [-7.89, 0.66, 9.32], [-7.89, 5.41, 9.32], [-7.88, 10.1, 9.35], [-5.92, 7.23, 9.55], [-7.89, 3.34, 12.1], [-5.92, 0.44, 12.34], [-5.92, 5.16, 12.35], [-5.92, 9.87, 12.36], [-7.89, 8.03, 12.62], [-7.89, 2.62, 14.5], [-5.92, 0.78, 14.76], [-5.92, 5.49, 14.77], [-5.92, 10.21, 14.78], [-7.89, 7.31, 15.02], [-5.92, 3.45, 17.54], [-7.89, 0.55, 17.78], [-7.89, 5.27, 17.79], [-7.89, 9.98, 17.79], [-5.92, 8.14, 18.05], [-5.92, 2.74, 19.94], [-7.89, 0.89, 20.2], [-7.89, 5.6, 20.2], [-7.89, 10.32, 20.21], [-5.92, 7.43, 20.45], [-7.89, 3.56, 22.97], [-5.92, 0.66, 23.21], [-5.92, 5.38, 23.22], [-5.92, 10.1, 23.23], [-7.89, 8.25, 23.49], [-7.89, 2.85, 25.37], [-5.92, 1.0, 25.63], [-5.92, 5.72, 25.64], [-5.92, 10.43, 25.65], [-7.89, 7.54, 25.89], [-5.98, 3.67, 28.49], [-7.89, 0.79, 28.69], [-7.93, 5.47, 28.94], [-7.82, 10.26, 28.73], [-5.86, 8.38, 29.27], [-5.91, 2.95, 30.87], [-7.88, 1.12, 31.14], [-8.0, 5.96, 31.4], [-7.92, 10.58, 31.15], [-5.74, 7.36, 31.57], [-1.98, 3.24, 6.73], [-3.94, 0.34, 6.91], [-3.95, 5.05, 6.93], [-3.94, 9.79, 6.92], [-1.97, 7.94, 7.17], [-1.97, 2.51, 9.08], [-3.94, 0.66, 9.32], [-3.95, 5.41, 9.32], [-3.94, 10.1, 9.35], [-1.98, 7.23, 9.55], [-3.94, 3.34, 12.1], [-1.97, 0.44, 12.34], [-1.97, 5.16, 12.35], [-1.97, 9.87, 12.36], [-3.94, 8.03, 12.62], [-3.94, 2.62, 14.5], [-1.97, 0.78, 14.76], [-1.97, 5.49, 14.77], [-1.97, 10.21, 14.78], [-3.94, 7.31, 15.02], [-1.97, 3.45, 17.54], [-3.94, 0.55, 17.78], [-3.94, 5.27, 17.79], [-3.94, 9.98, 17.79], [-1.97, 8.14, 18.05], [-1.97, 2.74, 19.94], [-3.94, 0.89, 20.2], [-3.94, 5.6, 20.2], [-3.94, 10.32, 20.21], [-1.97, 7.43, 20.45], [-3.94, 3.56, 22.97], [-1.97, 0.66, 23.21], [-1.97, 5.38, 23.22], [-1.97, 10.1, 23.23], [-3.94, 8.25, 23.49], [-3.94, 2.85, 25.37], [-1.97, 1.0, 25.63], [-1.97, 5.72, 25.64], [-1.97, 10.43, 25.65], [-3.94, 7.54, 25.89], [-1.97, 3.69, 28.29], [-3.99, 0.75, 28.43], [-3.98, 5.47, 28.65], [-3.89, 10.17, 28.64], [-1.98, 8.34, 28.82], [-1.92, 2.96, 30.66], [-3.92, 1.1, 30.88], [-3.8, 5.63, 31.07], [-3.8, 10.6, 31.05], [-1.99, 7.66, 31.24], [-9.86, 3.24, 6.73], [0.0, 0.34, 6.91], [-0.01, 5.05, 6.93], [0.0, 9.79, 6.92], [-9.86, 7.94, 7.17], [-9.86, 2.51, 9.08], [-0.0, 0.66, 9.32], [-0.01, 5.41, 9.32], [0.0, 10.1, 9.35], [-9.86, 7.23, 9.55], [0.0, 3.34, 12.1], [-9.86, 0.44, 12.34], [-9.86, 5.16, 12.35], [-9.86, 9.87, 12.36], [-0.0, 8.03, 12.62], [-0.0, 2.62, 14.5], [-9.86, 0.78, 14.76], [-9.86, 5.49, 14.77], [-9.86, 10.21, 14.78], [-0.0, 7.31, 15.02], [-9.86, 3.45, 17.54], [0.0, 0.55, 17.78], [-0.0, 5.27, 17.79], [-0.0, 9.98, 17.79], [-9.86, 8.14, 18.05], [-9.86, 2.74, 19.94], [-0.0, 0.89, 20.2], [-0.0, 5.6, 20.2], [-0.0, 10.32, 20.21], [-9.86, 7.43, 20.45], [0.0, 3.56, 22.97], [-9.86, 0.66, 23.21], [-9.86, 5.38, 23.22], [-9.86, 10.1, 23.23], [-0.0, 8.25, 23.49], [-0.0, 2.85, 25.37], [-9.86, 1.0, 25.63], [-9.86, 5.72, 25.64], [-9.86, 10.43, 25.65], [-0.0, 7.54, 25.89], [-9.85, 3.65, 28.53], [0.07, 0.74, 28.66], [0.02, 5.49, 28.56], [0.06, 10.21, 28.6], [-9.84, 8.39, 28.81], [-9.89, 2.95, 30.94], [-0.01, 1.06, 31.13], [0.0, 5.86, 30.98], [-0.02, 10.51, 31.03], [-9.97, 7.85, 31.23], [-5.47, 10.59, 44.73], [-3.31, 8.02, 44.43], [-8.0, 10.85, 45.11], [-5.79, 8.19, 44.02], [-8.8, 0.75, 42.93], [-4.81, 9.8, 42.1], [-3.07, 7.84, 41.99], [-7.37, 10.05, 41.42], [-4.75, 7.05, 40.15], [-8.22, 0.06, 39.5], [-4.54, 9.55, 39.49], [-2.47, 7.12, 38.83], [-6.22, 8.74, 37.62], [-4.15, 6.31, 36.92], [-6.0, 11.25, 36.95], [-3.95, 8.8, 36.31], [-7.68, 10.46, 35.07], [-5.61, 8.04, 34.43], [-3.88, 6.09, 34.3], [-5.35, 10.49, 33.8], [-4.68, 1.45, 44.73], [-0.55, 10.31, 44.43], [-7.22, 1.7, 45.11], [-3.03, 10.48, 44.02], [-6.04, 3.04, 42.93], [-4.02, 0.65, 42.1], [-0.31, 10.12, 41.99], [-6.58, 0.9, 41.42], [-1.99, 9.34, 40.15], [-5.46, 2.35, 39.5], [-3.75, 0.4, 39.49], [0.29, 9.41, 38.83], [-3.46, 11.02, 37.6], [-1.4, 8.59, 36.93], [-5.2, 2.11, 36.94], [-1.17, 11.09, 36.34], [-6.86, 1.29, 35.06], [-2.88, 10.33, 34.59], [-1.15, 8.42, 34.29], [-4.5, 1.29, 33.78], [-1.92, 3.73, 44.73], [-11.59, 1.16, 44.43], [-4.46, 3.98, 45.11], [-2.24, 1.33, 44.02], [-3.28, 5.33, 42.93], [-1.26, 2.94, 42.1], [-11.35, 0.98, 41.99], [-3.82, 3.18, 41.42], [-1.2, 0.19, 40.15], [-2.7, 4.63, 39.5], [-0.99, 2.69, 39.49], [-10.75, 0.26, 38.83], [-2.66, 1.88, 37.61], [1.38, 10.88, 36.93], [-2.43, 4.4, 36.94], [-0.35, 1.96, 36.37], [-4.08, 3.57, 35.05], [-2.05, 1.21, 34.63], [1.59, 10.7, 34.3], [-1.75, 3.59, 33.73], [-8.23, 8.31, 44.73], [-6.07, 5.73, 44.43], [1.07, 8.56, 45.11], [-8.55, 5.9, 44.02], [-9.59, 9.9, 42.93], [-7.57, 7.52, 42.1], [-5.83, 5.55, 41.99], [-10.13, 7.76, 41.42], [-7.51, 4.76, 40.15], [-9.01, 9.21, 39.5], [-7.3, 7.27, 39.49], [-5.23, 4.83, 38.83], [-8.95, 6.46, 37.6], [-6.89, 4.03, 36.9], [-8.76, 8.96, 36.95], [-6.68, 6.53, 36.26], [1.4, 8.16, 35.05], [-8.32, 5.73, 34.4], [-6.62, 3.79, 34.26], [-8.12, 8.22, 33.83], [0.84, 6.02, 44.73], [-8.83, 3.45, 44.43], [-1.7, 6.27, 45.11], [0.52, 3.62, 44.02], [-0.52, 7.61, 42.93], [-10.33, 5.23, 42.1], [-8.59, 3.26, 41.99], [-1.06, 5.47, 41.42], [-10.27, 2.47, 40.15], [0.06, 6.92, 39.5], [-10.06, 4.98, 39.49], [-7.99, 2.55, 38.83], [0.12, 4.18, 37.6], [-9.65, 1.75, 36.92], [0.33, 6.69, 36.94], [-9.41, 4.27, 36.28], [-1.33, 5.86, 35.05], [-11.16, 3.46, 34.59], [-9.44, 1.54, 34.29], [1.0, 5.88, 33.78]], "relaxed_positions_A": [[-5.92, 3.24, 6.73], [-7.89, 0.34, 6.91], [-7.89, 5.05, 6.93], [-7.89, 9.79, 6.92], [-5.92, 7.94, 7.17], [-5.91, 2.51, 9.08], [-7.89, 0.66, 9.32], [-7.89, 5.41, 9.32], [-7.88, 10.1, 9.35], [-5.92, 7.23, 9.55], [-7.89, 3.34, 12.1], [-5.92, 0.44, 12.34], [-5.92, 5.16, 12.35], [-5.92, 9.87, 12.36], [-7.89, 8.03, 12.62], [-7.89, 2.62, 14.5], [-5.92, 0.78, 14.76], [-5.92, 5.49, 14.77], [-5.92, 10.21, 14.78], [-7.89, 7.31, 15.02], [-5.92, 3.45, 17.54], [-7.89, 0.55, 17.78], [-7.89, 5.27, 17.79], [-7.89, 9.98, 17.79], [-5.92, 8.14, 18.05], [-5.92, 2.74, 19.94], [-7.89, 0.89, 20.2], [-7.89, 5.6, 20.2], [-7.89, 10.32, 20.21], [-5.92, 7.43, 20.45], [-7.89, 3.56, 22.97], [-5.92, 0.66, 23.21], [-5.92, 5.38, 23.22], [-5.92, 10.1, 23.23], [-7.89, 8.25, 23.49], [-7.89, 2.85, 25.37], [-5.92, 1.0, 25.63], [-5.92, 5.72, 25.64], [-5.92, 10.43, 25.65], [-7.89, 7.54, 25.89], [-5.99, 3.71, 28.45], [-7.9, 0.82, 28.72], [-7.94, 5.51, 28.91], [-7.83, 10.29, 28.75], [-5.89, 8.41, 29.2], [-5.92, 3.01, 30.84], [-7.87, 1.12, 31.16], [-8.01, 5.96, 31.39], [-7.92, 10.59, 31.18], [-5.78, 7.43, 31.5], [-1.98, 3.24, 6.73], [-3.94, 0.34, 6.91], [-3.95, 5.05, 6.93], [-3.94, 9.79, 6.92], [-1.97, 7.94, 7.17], [-1.97, 2.51, 9.08], [-3.94, 0.66, 9.32], [-3.95, 5.41, 9.32], [-3.94, 10.1, 9.35], [-1.98, 7.23, 9.55], [-3.94, 3.34, 12.1], [-1.97, 0.44, 12.34], [-1.97, 5.16, 12.35], [-1.97, 9.87, 12.36], [-3.94, 8.03, 12.62], [-3.94, 2.62, 14.5], [-1.97, 0.78, 14.76], [-1.97, 5.49, 14.77], [-1.97, 10.21, 14.78], [-3.94, 7.31, 15.02], [-1.97, 3.45, 17.54], [-3.94, 0.55, 17.78], [-3.94, 5.27, 17.79], [-3.94, 9.98, 17.79], [-1.97, 8.14, 18.05], [-1.97, 2.74, 19.94], [-3.94, 0.89, 20.2], [-3.94, 5.6, 20.2], [-3.94, 10.32, 20.21], [-1.97, 7.43, 20.45], [-3.94, 3.56, 22.97], [-1.97, 0.66, 23.21], [-1.97, 5.38, 23.22], [-1.97, 10.1, 23.23], [-3.94, 8.25, 23.49], [-3.94, 2.85, 25.37], [-1.97, 1.0, 25.63], [-1.97, 5.72, 25.64], [-1.97, 10.43, 25.65], [-3.94, 7.54, 25.89], [-1.98, 3.74, 28.24], [-3.98, 0.78, 28.42], [-3.99, 5.5, 28.63], [-3.9, 10.23, 28.65], [-1.99, 8.38, 28.83], [-1.94, 3.0, 30.63], [-3.95, 1.18, 30.87], [-3.85, 5.65, 31.06], [-3.85, 10.63, 31.07], [-2.03, 7.67, 31.22], [-9.86, 3.24, 6.73], [0.0, 0.34, 6.91], [-0.01, 5.05, 6.93], [0.0, 9.79, 6.92], [-9.86, 7.94, 7.17], [-9.86, 2.51, 9.08], [-0.0, 0.66, 9.32], [-0.01, 5.41, 9.32], [0.0, 10.1, 9.35], [-9.86, 7.23, 9.55], [0.0, 3.34, 12.1], [-9.86, 0.44, 12.34], [-9.86, 5.16, 12.35], [-9.86, 9.87, 12.36], [0.0, 8.03, 12.62], [0.0, 2.62, 14.5], [-9.86, 0.78, 14.76], [-9.86, 5.49, 14.77], [-9.86, 10.21, 14.78], [0.0, 7.31, 15.02], [-9.86, 3.45, 17.54], [0.0, 0.55, 17.78], [0.0, 5.27, 17.79], [0.0, 9.98, 17.79], [-9.86, 8.14, 18.05], [-9.86, 2.74, 19.94], [0.0, 0.89, 20.2], [0.0, 5.6, 20.2], [0.0, 10.32, 20.21], [-9.86, 7.43, 20.45], [0.0, 3.56, 22.97], [-9.86, 0.66, 23.21], [-9.86, 5.38, 23.22], [-9.86, 10.1, 23.23], [0.0, 8.25, 23.49], [0.0, 2.85, 25.37], [-9.86, 1.0, 25.63], [-9.86, 5.72, 25.64], [-9.86, 10.43, 25.65], [0.0, 7.54, 25.89], [-9.87, 3.69, 28.54], [0.04, 0.77, 28.68], [0.01, 5.53, 28.56], [0.04, 10.26, 28.63], [-9.85, 8.41, 28.85], [-9.91, 2.99, 30.96], [-0.03, 1.1, 31.12], [-0.03, 5.86, 30.99], [-0.05, 10.54, 31.06], [-9.99, 7.84, 31.25], [-5.47, 10.59, 44.79], [-3.31, 8.02, 44.49], [-8.01, 10.84, 45.17], [-5.79, 8.19, 44.08], [-8.8, 0.75, 42.99], [-4.81, 9.8, 42.16], [-3.07, 7.83, 42.05], [-7.37, 10.04, 41.48], [-4.76, 7.04, 40.21], [-8.22, 0.05, 39.56], [-4.54, 9.55, 39.55], [-2.48, 7.12, 38.89], [-6.2, 8.72, 37.66], [-4.14, 6.29, 36.99], [-5.98, 11.24, 36.99], [-3.92, 8.78, 36.37], [-7.64, 10.42, 35.13], [-5.6, 8.03, 34.51], [-3.87, 6.07, 34.37], [-5.32, 10.48, 33.82], [-4.68, 1.44, 44.79], [-0.55, 10.3, 44.49], [-7.22, 1.69, 45.17], [-3.03, 10.47, 44.08], [-6.04, 3.03, 42.99], [-4.03, 0.65, 42.16], [-0.31, 10.12, 42.05], [-6.58, 0.89, 41.48], [-2.0, 9.33, 40.21], [-5.46, 2.34, 39.56], [-3.76, 0.4, 39.55], [0.28, 9.4, 38.89], [-3.44, 11.01, 37.65], [-1.38, 8.57, 37.0], [-5.19, 2.09, 36.99], [-1.15, 11.08, 36.38], [-6.83, 1.27, 35.13], [-2.86, 10.29, 34.62], [-1.12, 8.37, 34.36], [-4.47, 1.27, 33.81], [-1.92, 3.73, 44.79], [-11.59, 1.15, 44.49], [-4.46, 3.98, 45.17], [-2.25, 1.33, 44.08], [-3.28, 5.32, 42.99], [-1.27, 2.94, 42.16], [-11.35, 0.97, 42.05], [-3.82, 3.18, 41.48], [-1.21, 0.18, 40.21], [-2.7, 4.63, 39.56], [-1.0, 2.69, 39.55], [-10.76, 0.25, 38.89], [-2.64, 1.86, 37.66], [1.39, 10.86, 37.0], [-2.43, 4.38, 37.0], [-0.34, 1.93, 36.42], [-4.05, 3.55, 35.12], [-2.01, 1.18, 34.64], [1.63, 10.66, 34.36], [-1.75, 3.58, 33.74], [-8.23, 8.3, 44.79], [-6.07, 5.73, 44.49], [1.06, 8.55, 45.17], [-8.56, 5.9, 44.08], [-9.59, 9.9, 42.99], [-7.57, 7.51, 42.16], [-5.83, 5.55, 42.05], [-10.13, 7.75, 41.48], [-7.52, 4.76, 40.21], [-9.01, 9.2, 39.56], [-7.31, 7.26, 39.55], [-5.24, 4.83, 38.89], [-8.95, 6.43, 37.65], [-6.89, 4.01, 36.98], [-8.75, 8.94, 36.99], [-6.67, 6.51, 36.33], [1.42, 8.11, 35.12], [-8.32, 5.71, 34.47], [-6.6, 3.78, 34.34], [-8.1, 8.19, 33.85], [0.84, 6.02, 44.79], [-8.83, 3.44, 44.49], [-1.7, 6.27, 45.17], [0.51, 3.61, 44.08], [-0.52, 7.61, 42.99], [-10.34, 5.22, 42.16], [-8.59, 3.26, 42.05], [-1.06, 5.47, 41.48], [-10.28, 2.47, 40.21], [0.06, 6.92, 39.56], [-10.07, 4.97, 39.55], [-8.0, 2.54, 38.89], [0.13, 4.15, 37.65], [-9.64, 1.72, 36.99], [0.33, 6.67, 36.99], [-9.41, 4.24, 36.34], [-1.32, 5.82, 35.13], [-11.16, 3.41, 34.61], [-9.42, 1.5, 34.36], [1.0, 5.83, 33.81]], "largest_force_eV_per_A": 0.021}, "notes_on_the_results": {"warnings": ["The Fermi level has reached r²SCAN's own valence band, whose carriers hold it back, so the barriers are less sure. The edges are read just behind the relaxed atoms.", "TaAs has few states at its Fermi level, which its faces, strain or doping can therefore move, and it's calculated without spin–orbit coupling."]}, "run_times": ["structure search with the learned potential PET-MAD and D3 (250 atoms): 565 s on 16 vCPUs (AMD EPYC).", "r²SCAN+rVV10 potentials and edges of a bulk crystal in our DFT code (10 atoms): 7 s on 16 vCPUs (AMD EPYC).", "HSE06 band edges of a bulk crystal in our DFT code (10 atoms): 13 s on 16 vCPUs (AMD EPYC).", "r²SCAN+rVV10 relaxation of a slab in our DFT code, 3 runs (100 to 250 atoms): 165 to 2,147 s each on 16 vCPUs (AMD EPYC, Intel Xeon).", "r²SCAN+rVV10 single point of a slab in our DFT code (250 atoms): 718 s on 60 vCPUs (Intel Xeon).", "r²SCAN+rVV10 single point of a slab in our DFT code, 2 runs (100 to 150 atoms): 71 to 729 s each on 16 vCPUs (AMD EPYC, Intel Xeon)."]}